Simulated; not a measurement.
{"subject": "Diffusion of Zn along the Σ7 (321)[-111] symmetric tilt boundary of Al (fcc)", "series": ["Solutes and the host's own atoms diffusing along the Σ7 (321)[-111] symmetric tilt boundary of Al (fcc), in which the moving element changes", "Diffusion of Zn along grain boundaries of Al (fcc), in which the boundary changes", "Diffusion of Zn along the Σ7 (321)[-111] symmetric tilt boundary of metals, in which the host changes"], "method": "Plane-wave PAW r²SCAN, at a cutoff of 360 eV, with no spin–orbit coupling, zero-point energy, tunnelling or entropy. The periodic cell has 208 sites and one defect, 10.2 Å from its images. Its size is fixed, as are the atoms at its second boundary, 14.3 Å away. The perfect crystal's cell has 108 sites, and meshes that are about as dense. A learned potential proposed the defect's forms and the hops between them, some of several atoms at once, within about 4.5 Å of the boundary. An optimiser of ours then relaxed on r²SCAN's forces the forms that might be lowest, and the forms and saddles of the lowest routes, aiming at 0.03 eV/Å, on 4 k-points and with a Gaussian smearing of 0.25 eV. Those runs had no spin. Each relaxed hop was traced from end to end, in steps that move no atom by more than about 1 Å, so a short one may have no points but its ends and its top. No frequencies were calculated. Each energy is a single point on 17 k-points, with a search for lower electronic states, extrapolated from a smearing of 0.15 eV. There the program solves a few k-points and interpolates to the rest, and the search's trials take a coarser mesh. The other methods are such single points on r²SCAN's deciding structures, on 17 k-points, scaled to their own volume of Al: PBEsol (300 eV, lengths × 1.0048) and RPBE (300 eV, lengths × 1.0177). Lengths, charges and moments are r²SCAN's. A route is a chain of hops that carries Zn on without end, at least partly along the named direction, and its migration barrier is its highest point over that defect's lowest form. A guest and its vacancy or extra atom travel together, within about half the cell's width, so routes on which they part are left out. Each activation energy counts from the lowest state in its own cell, so where the boundary binds the mover it can have a higher one than the crystal and still carry more. An activation energy adds the cost of forming that defect from the lowest state of Zn in the same cell, with the host's atoms taken from or given to the perfect crystal.", "known_errors": "In random cases without a gap, a second search, twice as hard and on another potential, changed the easiest direction's value by 0.03 eV on average (2% of the mean value), and by over 0.1 eV in 4 of 32, and the other direction's by 0.02 eV on average (1% of the mean value), and by over 0.1 eV in 3 of 32. In tests, mostly of metals' grain boundaries, a new search in a cell of about twice the area changed the easiest direction's value by 0.15 eV on average (8% of the mean value), and by over 0.1 eV in 7 of 12, and the other direction's by 0.13 eV on average (6% of the mean value), and by over 0.1 eV in 3 of 11. One ordered boundary or interface at 0 K isn't a real one, which is more disordered and has many routes.", "lab_check": "This sort missed its lab check, of activation energies in metals. Differences between guests in one metal were off by 0.41 eV, or 148% of their measured size. Differences between metals' self-diffusion were off by 0.50 eV, or 54% of their measured size. Most guests' measurements are of the triple product, which includes segregation, and were compared with the route's top over the guest in the perfect crystal. The median of three of our higher-energy boundaries stood for a polycrystal. Each was taken in its easiest direction, though a real polycrystal needs the harder ones too.", "clean_boundary": {"method": "r²SCAN", "crystal": "fcc", "sigma": 7, "disorientation_deg": 38.21, "energy_J_m2": 0.642, "excess_volume_A": 0.44, "work_of_separation_J_m2": 1.57, "roomiest_hole_radius_A": 2.24, "roomiest_hole_radius_in_the_bulk_A": 2.0, "repeat_in_coincidence_cells": 1, "found_by": "A search of 1,942 trials on interatomic potentials, ranked by the learned PET-MAD, varied the grains' slide, the boundary's number of atoms and its repeat, at the crystal's composition. r²SCAN relaxed the lowest candidates, and this is the lowest of those that ended soundly, or the simplest that ties with it."}, "in_the_perfect_crystal": [{"defect": "Zn on a site", "searched": {"PET-MAD": {"starts": 5, "forms": 1}, "r²SCAN": {"forms": 1}}, "forms": [{"form": "A", "Zn": {"neighbours_A": {"Al": [2.81, 2.81, 2.81, 2.82, 2.82, 2.82, 2.82, 2.82, 2.82, 2.82, 2.82, 2.82]}, "next_atom_beyond_those_A": 3.99, "Voronoi_volume_A3": 15.8, "from_the_nearest_Al_site_A": 0.01}, "over_the_lowest_form_eV": {"r²SCAN": 0.0}}], "lowest_form_over_the_lowest_state_of_Zn_here_eV": {"r²SCAN": 0.0, "PBEsol": 0.0, "RPBE": 0.0}}, {"defect": "Zn in place of Al, with one Al vacancy", "searched": {"PET-MAD": {"starts": 20, "forms": 6, "paths": 18}, "r²SCAN": {"forms": 6, "paths": 2, "further_tops_looked_at": 4}}, "forms": [{"form": "A", "Zn": {"neighbours_A": {"Al": [2.75, 2.76, 2.76, 2.76, 2.81, 2.82, 2.84, 2.84, 2.84, 2.84, 2.86]}, "next_atom_beyond_those_A": 3.93, "Voronoi_volume_A3": 16.8, "from_the_nearest_Al_site_A": 0.06}, "emptiest_Al_site_before_it_was_emptied": {"neighbours_A": {"Al": [2.82, 2.82, 2.82, 2.82, 2.82, 2.82, 2.82, 2.82, 2.82, 2.82, 2.82, 2.82]}, "next_atom_beyond_those_A": 3.99, "Voronoi_volume_A3": 15.9}, "nearest_atom_to_that_site_now_A": 2.77, "Zn_to_that_A": 2.77, "over_the_lowest_form_eV": {"r²SCAN": 0.0}}, {"form": "B", "Zn": {"neighbours_A": {"Al": [2.82, 2.82, 2.82, 2.82, 2.82, 2.82, 2.82, 2.82, 2.82, 2.82, 2.83, 2.83]}, "next_atom_beyond_those_A": 3.99, "Voronoi_volume_A3": 15.9, "from_the_nearest_Al_site_A": 0.01}, "emptiest_Al_site_before_it_was_emptied": {"neighbours_A": {"Al": [2.82, 2.82, 2.82, 2.82, 2.82, 2.82, 2.82, 2.82, 2.82, 2.82, 2.82, 2.82]}, "next_atom_beyond_those_A": 3.99, "Voronoi_volume_A3": 15.9}, "nearest_atom_to_that_site_now_A": 2.78, "Zn_to_that_A": 7.47, "over_the_lowest_form_eV": {"r²SCAN": 0.05}}], "lowest_form_over_the_lowest_state_of_Zn_here_eV": {"r²SCAN": 0.69, "PBEsol": 0.73, "RPBE": 0.6}, "main_hops": [{"hop": 1, "between_forms": ["A", "A"], "atoms_that_move_A": [["Zn", 2.71]], "Zn_at_the_top": {"neighbours_A": {"Al": [2.53, 2.53, 2.53, 2.53]}, "next_atom_beyond_those_A": 3.07, "Voronoi_volume_A3": 19.5}, "top_over_its_two_ends_eV": {"r²SCAN": [0.46, 0.46]}, "top_over_the_lowest_form_eV": {"r²SCAN": 0.46}}, {"hop": 2, "between_forms": ["A", "A"], "atoms_that_move_A": [["Al", 2.71]], "Al_at_the_top": {"neighbours_A": {"Zn": [2.53], "Al": [2.58, 2.59, 2.62, 3.01, 3.01, 3.12, 3.12]}, "next_atom_beyond_those_A": 3.63, "Voronoi_volume_A3": 19.9}, "top_over_its_two_ends_eV": {"r²SCAN": [0.71, 0.71]}, "top_over_the_lowest_form_eV": {"r²SCAN": 0.71}}], "lowest_route_in_any_direction": {"hops_in_a_repeat": 4, "repeat_A": 2.83, "highest_hop": 2, "migration_barrier_eV": {"r²SCAN": 0.71, "PBEsol": 0.56, "RPBE": 0.57}}}, {"defect": "Zn as an interstitial, or on a site beside an interstitial Al atom", "not_calculated": "The learned potential put this defect's forms, and any routes that it found, over 1 eV above another's."}], "at_the_boundary": [{"defect": "Zn on a site", "searched": {"PET-MAD": {"starts": 32, "forms": 16}, "r²SCAN": {"forms": 1}}, "forms": [{"form": "A", "Zn": {"height_A": 0.54, "neighbours_A": {"Al": [2.56, 2.61, 2.63, 2.66, 2.66, 2.69, 2.75, 2.78, 3.02, 3.27]}, "next_atom_beyond_those_A": 3.7, "Voronoi_volume_A3": 15.8, "from_the_nearest_Al_site_A": 0.05}, "over_the_lowest_form_eV": {"r²SCAN": 0.0}}], "lowest_form_over_the_lowest_state_of_Zn_here_eV": {"r²SCAN": 0.0, "PBEsol": 0.0, "RPBE": 0.0}}, {"defect": "Zn in place of Al, with one Al vacancy", "searched": {"PET-MAD": {"starts": 292, "forms": 282, "paths": 767}, "r²SCAN": {"forms": 30, "paths": 27, "further_tops_looked_at": 32}}, "forms": [{"form": "A", "Zn": {"height_A": 0.54, "neighbours_A": {"Al": [2.55, 2.59, 2.62, 2.66, 2.68, 2.7, 2.73, 2.78, 3.01, 3.28]}, "next_atom_beyond_those_A": 3.67, "Voronoi_volume_A3": 15.7, "from_the_nearest_Al_site_A": 0.06}, "emptiest_Al_site_before_it_was_emptied": {"height_A": 0.5, "neighbours_A": {"Al": [2.61, 2.67, 2.68, 2.7, 2.72, 2.72, 2.79, 2.8, 2.97, 3.15]}, "next_atom_beyond_those_A": 3.73, "Voronoi_volume_A3": 16.3}, "nearest_atom_to_that_site_now_A": 2.31, "Zn_to_that_A": 4.86, "over_the_lowest_form_eV": {"r²SCAN": 0.0}}, {"form": "B", "Zn": {"height_A": 0.76, "neighbours_A": {"Al": [2.6, 2.66, 2.66, 2.68, 2.69, 2.74, 2.74, 2.76, 3.07, 3.33]}, "next_atom_beyond_those_A": 3.79, "Voronoi_volume_A3": 16.3, "from_the_nearest_Al_site_A": 0.09}, "emptiest_Al_site_before_it_was_emptied": {"height_A": 0.5, "neighbours_A": {"Al": [2.61, 2.67, 2.68, 2.7, 2.72, 2.72, 2.79, 2.8, 2.97, 3.15]}, "next_atom_beyond_those_A": 3.73, "Voronoi_volume_A3": 16.3}, "nearest_atom_to_that_site_now_A": 2.28, "Zn_to_that_A": 3.05, "over_the_lowest_form_eV": {"r²SCAN": 0.06}}, {"form": "C", "Zn": {"height_A": 0.65, "neighbours_A": {"Al": [2.7, 2.71, 2.73, 2.8, 2.8, 2.87, 2.93, 2.95, 2.95, 3.01, 3.32]}, "next_atom_beyond_those_A": 3.94, "Voronoi_volume_A3": 17.9, "from_the_nearest_Al_site_A": 0.07}, "emptiest_Al_site_before_it_was_emptied": {"height_A": 0.5, "neighbours_A": {"Al": [2.61, 2.67, 2.68, 2.7, 2.72, 2.72, 2.79, 2.8, 2.97, 3.15]}, "next_atom_beyond_those_A": 3.73, "Voronoi_volume_A3": 16.3}, "nearest_atom_to_that_site_now_A": 2.28, "Zn_to_that_A": 2.65, "over_the_lowest_form_eV": {"r²SCAN": 0.22}}, {"form": "D", "Zn": {"height_A": 0.52, "neighbours_A": {"Al": [2.55, 2.58, 2.66, 2.69, 2.69, 2.7, 2.76, 3.05, 3.23]}, "next_atom_beyond_those_A": 3.72, "Voronoi_volume_A3": 18.1, "from_the_nearest_Al_site_A": 0.08}, "emptiest_Al_site_before_it_was_emptied": {"height_A": 0.65, "neighbours_A": {"Al": [2.72, 2.72, 2.73, 2.87, 2.91, 2.91, 2.94, 2.94, 2.95, 2.98, 3.04, 3.35]}, "next_atom_beyond_those_A": 3.98, "Voronoi_volume_A3": 17.7}, "nearest_atom_to_that_site_now_A": 2.35, "Zn_to_that_A": 2.65, "over_the_lowest_form_eV": {"r²SCAN": 0.36}}, {"form": "E", "Zn": {"height_A": 0.73, "neighbours_A": {"Al": [2.64, 2.64, 2.67, 2.83, 2.83, 2.86, 2.86, 2.92, 2.92, 2.94, 3.36]}, "next_atom_beyond_those_A": 3.99, "Voronoi_volume_A3": 17.1, "from_the_nearest_Al_site_A": 0.12}, "emptiest_Al_site_before_it_was_emptied": {"height_A": 1.84, "neighbours_A": {"Al": [2.61, 2.73, 2.75, 2.75, 2.76, 2.78, 2.8, 2.82, 2.82, 3.04, 3.09]}, "next_atom_beyond_those_A": 3.86, "Voronoi_volume_A3": 16.3}, "nearest_atom_to_that_site_now_A": 2.22, "Zn_to_that_A": 3.15, "over_the_lowest_form_eV": {"r²SCAN": 0.37}}, {"form": "F", "Zn": {"height_A": 0.68, "neighbours_A": {"Al": [2.64, 2.67, 2.7, 2.85, 2.85, 2.9, 2.93, 2.93, 2.97, 2.98, 3.01]}, "next_atom_beyond_those_A": 3.97, "Voronoi_volume_A3": 17.4, "from_the_nearest_Al_site_A": 0.05}, "emptiest_Al_site_before_it_was_emptied": {"height_A": 1.19, "neighbours_A": {"Al": [2.68, 2.73, 2.73, 2.76, 2.77, 2.79, 2.88, 2.88, 2.93, 3.09, 3.35]}, "next_atom_beyond_those_A": 3.65, "Voronoi_volume_A3": 17.3}, "nearest_atom_to_that_site_now_A": 2.41, "Zn_to_that_A": 3.38, "over_the_lowest_form_eV": {"r²SCAN": 0.39}}, {"form": "G", "Zn": {"height_A": 1.3, "neighbours_A": {"Al": [2.72, 2.75, 2.77, 2.79, 2.82, 2.87, 2.88, 2.92, 2.94, 3.05]}, "next_atom_beyond_those_A": 3.45, "Voronoi_volume_A3": 19.0, "from_the_nearest_Al_site_A": 0.31}, "emptiest_Al_site_before_it_was_emptied": {"height_A": 1.19, "neighbours_A": {"Al": [2.68, 2.73, 2.73, 2.76, 2.77, 2.79, 2.88, 2.88, 2.93, 3.09, 3.35]}, "next_atom_beyond_those_A": 3.65, "Voronoi_volume_A3": 17.3}, "nearest_atom_to_that_site_now_A": 2.44, "Zn_to_that_A": 3.23, "over_the_lowest_form_eV": {"r²SCAN": 0.4}}, {"form": "H", "Zn": {"height_A": 1.35, "neighbours_A": {"Al": [2.62, 2.68, 2.69, 2.71, 2.72, 2.72, 2.75, 2.82, 3.04]}, "next_atom_beyond_those_A": 3.47, "Voronoi_volume_A3": 18.4, "from_the_nearest_Al_site_A": 0.17}, "emptiest_Al_site_before_it_was_emptied": {"height_A": 1.02, "neighbours_A": {"Al": [2.79, 2.8, 2.83, 2.86, 2.91, 2.93, 2.94, 2.98, 3.04, 3.11, 3.16, 3.22]}, "next_atom_beyond_those_A": 3.64, "Voronoi_volume_A3": 18.7}, "nearest_atom_to_that_site_now_A": 2.74, "Zn_to_that_A": 3.07, "over_the_lowest_form_eV": {"r²SCAN": 0.45}}], "lowest_form_over_the_lowest_state_of_Zn_here_eV": {"r²SCAN": 0.33, "PBEsol": 0.35, "RPBE": 0.31}, "main_hops": [{"hop": 1, "between_forms": ["C", "D"], "atoms_that_move_A": [["Zn", 2.58]], "Zn_at_the_top": {"height_A": 0.58, "neighbours_A": {"Al": [2.48, 2.51, 2.71, 2.76, 2.94, 2.96]}, "next_atom_beyond_those_A": 3.21, "Voronoi_volume_A3": 19.2}, "top_over_its_two_ends_eV": {"r²SCAN": [0.37, 0.24]}, "top_over_the_lowest_form_eV": {"r²SCAN": 0.59}}, {"hop": 2, "between_forms": ["one that isn't listed", "one that isn't listed"], "atoms_that_move_A": [["Al", 2.74]], "Al_at_the_top": {"height_A": 1.55, "neighbours_A": {"Al": [2.61, 2.62, 2.77, 2.82, 2.84, 2.84]}, "next_atom_beyond_those_A": 3.22, "Voronoi_volume_A3": 20.8}, "top_over_the_lowest_form_eV": {"r²SCAN": 0.63}}, {"hop": 3, "between_forms": ["one that isn't listed", "one that isn't listed"], "atoms_that_move_A": [["Al", 1.85]], "Al_at_the_top": {"height_A": 0.42, "neighbours_A": {"Zn": [2.56], "Al": [2.67, 2.73, 2.74, 2.84, 3.1, 3.17, 3.2]}, "next_atom_beyond_those_A": 3.46, "Voronoi_volume_A3": 20.2}, "top_over_the_lowest_form_eV": {"r²SCAN": 0.63}}, {"hop": 4, "between_forms": ["one that isn't listed", "one that isn't listed"], "atoms_that_move_A": [["Al", 2.65]], "Al_at_the_top": {"height_A": 1.71, "neighbours_A": {"Al": [2.63, 2.65, 2.77, 2.81, 2.91], "Zn": [2.64]}, "next_atom_beyond_those_A": 3.26, "Voronoi_volume_A3": 20.0}, "top_over_the_lowest_form_eV": {"r²SCAN": 0.64}}, {"hop": 5, "between_forms": ["G", "H"], "atoms_that_move_A": [["Zn", 3.38]], "Zn_at_the_top": {"height_A": 0.48, "neighbours_A": {"Al": [2.56, 2.63, 2.69, 2.81, 3.05, 3.13, 3.24]}, "next_atom_beyond_those_A": 3.33, "Voronoi_volume_A3": 21.9}, "top_over_its_two_ends_eV": {"r²SCAN": [0.27, 0.22]}, "top_over_the_lowest_form_eV": {"r²SCAN": 0.67}}, {"hop": 6, "between_forms": ["F", "E"], "atoms_that_move_A": [["Al", 2.5]], "Al_at_the_top": {"height_A": 1.35, "neighbours_A": {"Al": [2.57, 2.64, 2.71, 2.76, 2.88, 3.05, 3.14], "Zn": [2.79]}, "next_atom_beyond_those_A": 3.52, "Voronoi_volume_A3": 20.0}, "top_over_its_two_ends_eV": {"r²SCAN": [0.32, 0.34]}, "top_over_the_lowest_form_eV": {"r²SCAN": 0.71}}], "lowest_route_along_[-111]": {"hops_in_a_repeat": 19, "repeat_A": {"[-111]": 6.92, "[1-45]": 0.0}, "highest_hop": 5, "migration_barrier_eV": {"r²SCAN": 0.67, "PBEsol": 0.65, "RPBE": 0.47}}, "lowest_route_along_[1-45]": {"hops_in_a_repeat": 8, "repeat_A": {"[-111]": 2.31, "[1-45]": 4.31}, "highest_hop": 6, "migration_barrier_eV": {"r²SCAN": 0.71, "PBEsol": 0.65, "RPBE": 0.55}}}, {"defect": "Zn as an interstitial, or on a site beside an interstitial Al atom", "searched": {"PET-MAD": {"starts": 230, "forms": 61, "paths": 693}, "r²SCAN": {"forms": 8, "paths": 7, "further_tops_looked_at": 10}}, "forms": [{"form": "A", "Zn": {"height_A": 0.7, "neighbours_A": {"Al": [2.41, 2.51, 2.54, 2.64, 2.68, 2.69, 2.75, 2.82, 2.87, 3.12]}, "next_atom_beyond_those_A": 3.58, "Voronoi_volume_A3": 14.6, "from_the_nearest_Al_site_A": 1.8}, "over_the_lowest_form_eV": {"r²SCAN": 0.0}}, {"form": "B", "Zn": {"height_A": 1.88, "neighbours_A": {"Al": [2.42, 2.54, 2.54, 2.67, 2.67, 2.71, 2.76, 2.98, 2.99, 3.11]}, "next_atom_beyond_those_A": 3.61, "Voronoi_volume_A3": 15.4, "from_the_nearest_Al_site_A": 0.88}, "Al_atom_farthest_off_a_site": {"height_A": 0.53, "neighbours_A": {"Zn": [2.42], "Al": [2.64, 2.64, 2.68, 2.74, 2.78, 2.78, 2.8, 2.88, 2.99]}, "next_atom_beyond_those_A": 3.67, "Voronoi_volume_A3": 15.5, "from_the_nearest_Al_site_A": 1.62}, "Zn_to_that_A": 2.42, "host_atoms_well_off_their_sites": 1, "over_the_lowest_form_eV": {"r²SCAN": 0.05}}, {"form": "C", "Zn": {"height_A": 0.56, "neighbours_A": {"Al": [2.58, 2.61, 2.62, 2.66, 2.68, 2.7, 2.73, 2.81, 2.92]}, "next_atom_beyond_those_A": 3.47, "Voronoi_volume_A3": 16.0, "from_the_nearest_Al_site_A": 0.12}, "Al_atom_farthest_off_a_site": {"height_A": 0.66, "neighbours_A": {"Al": [2.47, 2.58, 2.6, 2.69, 2.73, 2.74, 2.78, 2.8, 2.9, 3.03]}, "next_atom_beyond_those_A": 3.56, "Voronoi_volume_A3": 15.3, "from_the_nearest_Al_site_A": 1.75}, "Zn_to_that_A": 4.21, "host_atoms_well_off_their_sites": 1, "over_the_lowest_form_eV": {"r²SCAN": 0.09}}, {"form": "D", "Zn": {"height_A": 0.41, "neighbours_A": {"Al": [2.43, 2.49, 2.51, 2.54, 2.54, 2.63, 2.7, 2.73, 2.74]}, "next_atom_beyond_those_A": 3.35, "Voronoi_volume_A3": 13.7, "from_the_nearest_Al_site_A": 1.99}, "over_the_lowest_form_eV": {"r²SCAN": 0.22}}, {"form": "E", "Zn": {"height_A": 0.77, "neighbours_A": {"Al": [2.69, 2.72, 2.74, 2.75, 2.77, 2.81, 2.82, 2.86, 2.97, 2.98, 3.25]}, "next_atom_beyond_those_A": 3.65, "Voronoi_volume_A3": 17.1, "from_the_nearest_Al_site_A": 0.09}, "Al_atom_farthest_off_a_site": {"height_A": 0.66, "neighbours_A": {"Al": [2.48, 2.59, 2.59, 2.67, 2.74, 2.75, 2.8, 2.92, 2.96], "Zn": [2.77]}, "next_atom_beyond_those_A": 3.53, "Voronoi_volume_A3": 15.3, "from_the_nearest_Al_site_A": 1.75}, "Zn_to_that_A": 2.77, "host_atoms_well_off_their_sites": 1, "over_the_lowest_form_eV": {"r²SCAN": 0.31}}, {"form": "F", "Zn": {"height_A": 0.98, "neighbours_A": {"Al": [2.52, 2.58, 2.62, 2.71, 2.77, 2.77, 2.79, 2.83, 2.92]}, "next_atom_beyond_those_A": 3.22, "Voronoi_volume_A3": 16.2, "from_the_nearest_Al_site_A": 0.54}, "Al_atom_farthest_off_a_site": {"height_A": 0.45, "neighbours_A": {"Al": [2.52, 2.55, 2.61, 2.61, 2.62, 2.69, 2.71, 2.86, 3.11], "Zn": [2.52]}, "next_atom_beyond_those_A": 3.6, "Voronoi_volume_A3": 14.2, "from_the_nearest_Al_site_A": 2.05}, "Zn_to_that_A": 2.52, "host_atoms_well_off_their_sites": 1, "over_the_lowest_form_eV": {"r²SCAN": 0.59}}, {"form": "G", "Zn": {"height_A": 1.15, "neighbours_A": {"Al": [2.48, 2.54, 2.59, 2.59, 2.66, 2.7, 2.7, 2.78, 2.94, 3.08]}, "next_atom_beyond_those_A": 3.54, "Voronoi_volume_A3": 14.9, "from_the_nearest_Al_site_A": 0.73}, "Al_atom_farthest_off_a_site": {"height_A": 0.5, "neighbours_A": {"Al": [2.49, 2.6, 2.66, 2.67, 2.8, 2.87, 2.94, 2.95, 3.17], "Zn": [2.66]}, "next_atom_beyond_those_A": 3.58, "Voronoi_volume_A3": 16.4, "from_the_nearest_Al_site_A": 1.88}, "Zn_to_that_A": 2.66, "host_atoms_well_off_their_sites": 2, "over_the_lowest_form_eV": {"r²SCAN": 0.77}}], "lowest_form_over_the_lowest_state_of_Zn_here_eV": {"r²SCAN": 0.31, "PBEsol": 0.25, "RPBE": 0.26}, "main_hops": [{"hop": 1, "between_forms": ["one that isn't listed", "G"], "atoms_that_move_A": [["Al", 1.68]], "Al_at_the_top": {"height_A": 0.48, "neighbours_A": {"Zn": [2.5], "Al": [2.57, 2.59, 2.65, 2.75, 2.77, 2.78, 2.86]}, "next_atom_beyond_those_A": 3.21, "Voronoi_volume_A3": 16.5}, "top_over_the_lowest_form_eV": {"r²SCAN": 0.81}}, {"hop": 2, "between_forms": ["one that isn't listed", "D"], "atoms_that_move_A": [["Al", 2.77], ["Zn", 2.39]], "Zn_at_the_top": {"height_A": 0.41, "neighbours_A": {"Al": [2.52, 2.56, 2.56, 2.59, 2.64, 2.66]}, "next_atom_beyond_those_A": 2.97, "Voronoi_volume_A3": 16.6}, "top_over_the_lowest_form_eV": {"r²SCAN": 0.84}}, {"hop": 3, "between_forms": ["A", "F"], "atoms_that_move_A": [["Zn", 2.84], ["Al", 2.07]], "Zn_at_the_top": {"height_A": 0.01, "neighbours_A": {"Al": [2.45, 2.53, 2.54, 2.62, 2.73, 2.85, 2.92, 2.96]}, "next_atom_beyond_those_A": 3.34, "Voronoi_volume_A3": 17.0}, "top_over_its_two_ends_eV": {"r²SCAN": [0.86, 0.26]}, "top_over_the_lowest_form_eV": {"r²SCAN": 0.86}}, {"hop": 4, "between_forms": ["G", "F"], "atoms_that_move_A": [["Al", 1.79]], "Al_at_the_top": {"height_A": 0.18, "neighbours_A": {"Al": [2.5, 2.57, 2.66, 2.67, 2.72], "Zn": [2.73]}, "next_atom_beyond_those_A": 3.02, "Voronoi_volume_A3": 17.1}, "top_over_its_two_ends_eV": {"r²SCAN": [0.1, 0.27]}, "top_over_the_lowest_form_eV": {"r²SCAN": 0.86}}, {"hop": 5, "between_forms": ["E", "D"], "atoms_that_move_A": [["Al", 2.71], ["Zn", 2.3]], "Zn_at_the_top": {"height_A": 0.32, "neighbours_A": {"Al": [2.48, 2.53, 2.55, 2.56, 2.6, 2.64, 2.67, 2.79, 2.88]}, "next_atom_beyond_those_A": 3.47, "Voronoi_volume_A3": 15.0}, "top_over_its_two_ends_eV": {"r²SCAN": [0.58, 0.67]}, "top_over_the_lowest_form_eV": {"r²SCAN": 0.89}}], "lowest_route_along_[-111]": {"hops_in_a_repeat": 5, "repeat_A": {"[-111]": 6.92, "[1-45]": 0.0}, "highest_hop": 4, "migration_barrier_eV": {"r²SCAN": 0.86, "PBEsol": 0.81, "RPBE": 0.69}}, "lowest_route_along_[1-45]": {"hops_in_a_repeat": 3, "repeat_A": {"[-111]": 2.31, "[1-45]": 4.31}, "highest_hop": 5, "migration_barrier_eV": {"r²SCAN": 0.89, "PBEsol": 0.85, "RPBE": 0.76}}}], "result": {"in the perfect crystal": {"carried_in_r²SCAN_by": "Zn in place of Al, with one Al vacancy", "activation_energy_eV": {"r²SCAN": 1.41, "PBEsol": 1.29, "RPBE": 1.17}}, "along [-111]": {"carried_in_r²SCAN_by": "Zn in place of Al, with one Al vacancy", "activation_energy_eV": {"r²SCAN": 1.0, "PBEsol": 0.99, "RPBE": 0.78}}, "along [1-45]": {"carried_in_r²SCAN_by": "Zn in place of Al, with one Al vacancy", "activation_energy_eV": {"r²SCAN": 1.04, "PBEsol": 0.99, "RPBE": 0.86}}, "segregation_energy_eV_negative_if_bound": {"r²SCAN": -0.27, "PBEsol": -0.23, "RPBE": -0.18}, "easiest_top_over_the_lowest_state_in_the_perfect_crystal_eV": {"r²SCAN": 0.73, "PBEsol": 0.76, "RPBE": 0.6}, "easiest_direction_less_the_perfect_crystal_eV": {"r²SCAN": -0.41, "PBEsol": -0.3, "RPBE": -0.39}, "agreement": "The methods agree on the sign. In r²SCAN, PBEsol and RPBE the activation energy is lower along the boundary. They span 0.11 eV, or 27% of the largest.", "with_the_segregation_energy_counted": {"about": "That difference plus the segregation energy is the change in the activation energy of the flux of Zn, while it's dilute and in equilibrium with the perfect crystal. A strongly bound one soon fills its sites, and then gains less.", "easiest_direction_less_the_perfect_crystal_eV": {"r²SCAN": -0.67, "PBEsol": -0.52, "RPBE": -0.57}, "agreement": "The methods agree on the sign. In r²SCAN, PBEsol and RPBE that flux has a lower activation energy along the boundary. They span 0.15 eV, or 22% of the largest."}, "log10_rates": {"about": "The common logarithm of (kT/h) exp(−E/kT), per second, with that activation energy as E. The prefactor is assumed, and entropies and correlation are left out, so it may be off by a few powers of ten.", "at_100_C": {"easiest direction": {"r²SCAN": -0.6, "PBEsol": -0.5, "RPBE": 2.4, "spread": 3.0}, "perfect crystal": {"r²SCAN": -6.2, "PBEsol": -4.5, "RPBE": -2.9, "spread": 3.3}}, "at_400_C": {"easiest direction": {"r²SCAN": 5.7, "PBEsol": 5.7, "RPBE": 7.3, "spread": 1.6}, "perfect crystal": {"r²SCAN": 2.6, "PBEsol": 3.5, "RPBE": 4.4, "spread": 1.8}}}}, "structures": {"of": "Zn in place of Al, with one Al vacancy, at the boundary, relaxed in r²SCAN", "cell_A": [[9.2253, -4.3147, 0.0], [9.2253, 8.6294, 0.0], [0.0, 0.0, 28.6391]], "boundary_at_z_A": 14.32, "symbols": "Al Al Al Al Al Al Al Al Al Al Al Al Al Al Al Al Al Al Al Al Al Al Al Al Al Al Al Al Al Al Al Al Al Al Al Al Al Al Al Al Al Al Al Al Al Al Al Al Al Al Al Al Al Al Al Al Al Al Al Al Al Al Al Al Al Al Al Al Al Al Al Al Al Al Al Al Al Al Al Al Al Al Al Al Al Al Al Al Al Al Al Al Al Al Al Al Al Al Al Al Al Al Al Al Al Al Al Al Al Al Al Al Al Al Al Al Al Al Al Al Al Al Al Al Al Al Al Al Al Al Al Al Al Al Al Al Al Al Al Al Al Al Al Al Al Al Al Al Al Al Al Al Al Al Al Al Al Al Al Al Al Al Al Al Al Al Al Al Al Al Al Al Al Al Al Al Al Al Al Al Al Al Al Al Al Al Al Al Al Al Al Al Al Al Al Al Al Al Al Al Al Al Al Al Al Al Zn", "lowest_form_A": [[0.85, 4.32, 0.5], [0.96, 1.6, 0.66], [-1.57, 3.04, 1.02], [3.22, 4.66, 1.96], [1.38, 3.29, 26.8], [1.42, 6.31, 27.45], [3.55, 4.68, 27.94], [7.77, 4.32, 0.5], [7.88, 1.6, 0.66], [5.35, 3.04, 1.02], [10.14, 4.66, 1.96], [8.3, 3.29, 26.8], [8.34, 6.31, 27.45], [10.47, 4.68, 27.94], [5.47, 8.63, 0.5], [5.58, 5.92, 0.66], [3.04, 7.36, 1.02], [7.83, 8.97, 1.96], [6.0, 7.6, 26.8], [6.04, 10.63, 27.45], [8.16, 8.99, 27.94], [12.38, 8.63, 0.5], [12.5, 5.92, 0.66], [9.96, 7.36, 1.02], [14.75, 8.97, 1.96], [12.91, 7.6, 26.8], [12.96, 10.63, 27.45], [15.08, 8.99, 27.94], [0.9, 6.21, 2.44], [0.89, 3.34, 3.0], [-1.38, 4.9, 3.44], [3.22, 6.48, 4.02], [3.22, 3.71, 4.59], [0.92, 5.24, 5.1], [0.91, 2.45, 5.65], [-1.38, 4.01, 6.18], [3.23, 5.54, 6.72], [0.93, 7.08, 7.26], [0.93, 4.31, 7.8], [0.92, 1.53, 8.32], [-1.36, 3.08, 8.89], [3.24, 4.61, 9.4], [0.94, 6.18, 9.93], [0.95, 3.38, 10.49], [-1.38, 4.95, 11.04], [3.26, 6.44, 11.53], [3.24, 3.74, 12.19], [0.95, 5.3, 12.54], [0.91, 2.37, 13.21], [-1.3, 3.99, 13.62], [1.23, 7.03, 14.92], [3.8, 5.59, 15.31], [-0.95, 3.97, 16.26], [1.35, 2.42, 16.7], [1.37, 5.29, 17.26], [3.66, 3.73, 17.71], [-0.94, 2.14, 18.3], [-0.95, 4.94, 18.84], [1.36, 3.39, 19.37], [1.36, 6.17, 19.92], [3.67, 4.61, 20.45], [-0.93, 3.08, 20.98], [1.36, 1.53, 21.53], [1.37, 4.31, 22.06], [1.37, 7.08, 22.6], [3.67, 5.54, 23.14], [-0.92, 4.0, 23.69], [1.38, 2.43, 24.2], [1.36, 5.24, 24.77], [3.7, 3.71, 25.26], [-0.93, 2.14, 25.82], [-0.91, 4.86, 26.56], [7.82, 6.21, 2.44], [7.81, 3.34, 3.0], [5.54, 4.9, 3.43], [10.14, 6.48, 4.02], [10.14, 3.71, 4.59], [7.83, 5.24, 5.11], [7.84, 2.45, 5.66], [5.54, 4.01, 6.18], [10.14, 5.55, 6.72], [7.85, 7.08, 7.27], [7.85, 4.31, 7.82], [7.85, 1.53, 8.34], [5.56, 3.07, 8.86], [10.15, 4.61, 9.41], [7.86, 6.16, 10.0], [7.88, 3.38, 10.54], [5.57, 4.89, 10.99], [10.16, 6.44, 11.56], [10.2, 3.73, 12.22], [7.94, 5.22, 12.74], [7.95, 2.47, 13.47], [5.97, 3.98, 16.23], [8.23, 6.96, 14.94], [10.67, 5.54, 15.3], [5.62, 3.9, 13.61], [8.27, 2.48, 16.57], [8.32, 5.23, 17.12], [10.56, 3.72, 17.69], [5.98, 2.14, 18.28], [5.98, 4.91, 18.86], [8.28, 3.39, 19.34], [8.28, 6.15, 19.87], [10.58, 4.61, 20.44], [5.99, 3.07, 20.99], [8.28, 1.53, 21.52], [8.29, 4.3, 22.05], [8.29, 7.08, 22.59], [10.58, 5.54, 23.14], [6.0, 4.0, 23.69], [8.29, 2.43, 24.19], [8.28, 5.23, 24.77], [10.62, 3.71, 25.26], [5.99, 2.14, 25.82], [6.01, 4.86, 26.57], [5.52, 10.53, 2.44], [5.51, 7.66, 3.0], [3.23, 9.21, 3.43], [7.83, 10.8, 4.02], [7.83, 8.02, 4.6], [5.53, 9.55, 5.1], [5.53, 6.76, 5.65], [3.23, 8.32, 6.17], [7.84, 9.86, 6.72], [5.54, 11.4, 7.25], [5.54, 8.62, 7.79], [5.56, 5.84, 8.33], [3.25, 7.38, 8.86], [7.84, 8.92, 9.42], [5.55, 10.5, 9.9], [5.57, 7.68, 10.49], [3.24, 9.21, 10.97], [7.86, 10.78, 11.55], [7.84, 8.03, 12.25], [5.55, 9.63, 12.49], [5.54, 6.58, 13.17], [3.37, 8.21, 13.64], [6.04, 8.61, 14.82], [5.91, 11.33, 14.96], [8.44, 9.86, 15.33], [3.66, 8.28, 16.27], [5.98, 6.7, 16.72], [5.98, 9.59, 17.3], [8.26, 8.02, 17.72], [3.66, 6.45, 18.3], [3.66, 9.22, 18.88], [5.98, 7.69, 19.38], [5.98, 10.48, 19.93], [8.27, 8.92, 20.45], [3.68, 7.38, 21.0], [5.98, 5.84, 21.52], [5.98, 8.62, 22.07], [5.99, 11.4, 22.6], [8.28, 9.86, 23.14], [3.69, 8.32, 23.69], [5.99, 6.74, 24.2], [5.97, 9.55, 24.77], [8.32, 8.03, 25.26], [3.69, 6.46, 25.82], [3.7, 9.17, 26.57], [12.44, 10.52, 2.44], [12.42, 7.66, 3.0], [10.15, 9.21, 3.43], [14.75, 10.8, 4.02], [14.75, 8.02, 4.59], [12.44, 9.55, 5.1], [12.45, 6.76, 5.65], [10.15, 8.32, 6.18], [14.76, 9.86, 6.72], [12.46, 11.4, 7.25], [12.46, 8.62, 7.79], [12.46, 5.84, 8.32], [10.16, 7.38, 8.88], [14.77, 8.92, 9.41], [12.47, 10.5, 9.9], [12.47, 7.69, 10.48], [10.14, 9.23, 10.98], [14.82, 10.76, 11.54], [14.73, 8.06, 12.25], [12.46, 9.65, 12.48], [12.42, 6.6, 13.17], [10.28, 8.28, 13.63], [12.93, 8.63, 14.82], [12.78, 11.36, 14.94], [15.32, 9.89, 15.35], [10.58, 8.28, 16.27], [12.87, 6.7, 16.71], [12.89, 9.6, 17.29], [15.17, 8.03, 17.72], [10.58, 6.44, 18.3], [10.58, 9.23, 18.88], [12.89, 7.69, 19.38], [12.9, 10.49, 19.92], [15.2, 8.93, 20.44], [10.59, 7.38, 20.99], [12.9, 5.85, 21.53], [12.9, 8.62, 22.06], [12.9, 11.4, 22.6], [15.2, 9.85, 23.14], [10.6, 8.32, 23.69], [12.9, 6.74, 24.19], [12.89, 9.55, 24.77], [15.24, 8.03, 25.27], [10.6, 6.46, 25.82], [10.62, 9.17, 26.57], [1.42, 4.34, 14.86]], "top_of_the_easiest_route_A": [[0.85, 4.32, 0.5], [0.96, 1.6, 0.66], [-1.57, 3.04, 1.02], [3.22, 4.66, 1.96], [1.38, 3.29, 26.8], [1.42, 6.31, 27.45], [3.55, 4.68, 27.94], [7.77, 4.32, 0.5], [7.88, 1.6, 0.66], [5.35, 3.04, 1.02], [10.14, 4.66, 1.96], [8.3, 3.29, 26.8], [8.34, 6.31, 27.45], [10.47, 4.68, 27.94], [5.47, 8.63, 0.5], [5.58, 5.92, 0.66], [3.04, 7.36, 1.02], [7.83, 8.97, 1.96], [6.0, 7.6, 26.8], [6.04, 10.63, 27.45], [8.16, 8.99, 27.94], [12.38, 8.63, 0.5], [12.5, 5.92, 0.66], [9.96, 7.36, 1.02], [14.75, 8.97, 1.96], [12.91, 7.6, 26.8], [12.96, 10.63, 27.45], [15.08, 8.99, 27.94], [0.9, 6.22, 2.43], [0.89, 3.35, 2.99], [-1.38, 4.91, 3.42], [3.22, 6.49, 4.01], [3.22, 3.72, 4.58], [0.91, 5.25, 5.09], [0.91, 2.46, 5.64], [-1.39, 4.02, 6.16], [3.21, 5.56, 6.7], [0.92, 7.1, 7.24], [0.92, 4.33, 7.78], [0.91, 1.54, 8.3], [-1.37, 3.09, 8.83], [3.23, 4.63, 9.42], [0.93, 6.21, 9.91], [0.96, 3.39, 10.46], [-1.39, 4.91, 10.94], [3.27, 6.48, 11.57], [3.23, 3.76, 12.31], [0.95, 5.32, 12.49], [0.88, 2.31, 13.13], [-1.24, 3.92, 13.62], [1.5, 4.3, 14.84], [1.33, 7.0, 14.96], [-0.92, 3.94, 16.27], [1.37, 2.37, 16.73], [1.38, 5.26, 17.31], [3.64, 3.7, 17.73], [-0.94, 2.1, 18.31], [-0.94, 4.89, 18.89], [1.36, 3.35, 19.4], [1.37, 6.15, 19.95], [3.67, 4.59, 20.47], [-0.94, 3.05, 21.01], [1.37, 1.51, 21.54], [1.37, 4.29, 22.09], [1.38, 7.07, 22.62], [3.67, 5.53, 23.16], [-0.92, 3.99, 23.7], [1.38, 2.41, 24.21], [1.36, 5.23, 24.78], [3.71, 3.71, 25.27], [-0.93, 2.14, 25.82], [-0.91, 4.85, 26.57], [7.82, 6.21, 2.43], [7.81, 3.35, 2.99], [5.54, 4.91, 3.43], [10.14, 6.49, 4.0], [10.14, 3.72, 4.58], [7.83, 5.24, 5.09], [7.83, 2.46, 5.64], [5.53, 4.02, 6.16], [10.13, 5.56, 6.7], [7.83, 7.1, 7.24], [7.83, 4.33, 7.78], [7.84, 1.55, 8.31], [5.54, 3.11, 8.86], [10.13, 4.63, 9.39], [7.82, 6.2, 9.92], [7.85, 3.41, 10.48], [5.51, 4.96, 11.04], [10.12, 6.48, 11.52], [10.1, 3.78, 12.27], [7.76, 5.41, 12.54], [7.84, 2.26, 13.13], [5.72, 3.78, 13.61], [8.37, 4.27, 14.81], [8.28, 6.99, 14.99], [10.79, 5.56, 15.32], [5.93, 3.95, 16.25], [8.27, 2.39, 16.75], [8.28, 5.25, 17.3], [10.58, 3.7, 17.73], [5.98, 2.11, 18.32], [5.97, 4.89, 18.88], [8.29, 3.36, 19.4], [8.29, 6.15, 19.94], [10.59, 4.59, 20.46], [5.99, 3.05, 21.01], [8.29, 1.51, 21.55], [8.29, 4.29, 22.08], [8.3, 7.07, 22.62], [10.59, 5.53, 23.16], [6.0, 3.99, 23.7], [8.3, 2.41, 24.21], [8.28, 5.23, 24.78], [10.63, 3.7, 25.27], [5.99, 2.14, 25.82], [6.01, 4.85, 26.57], [5.51, 10.53, 2.43], [5.5, 7.66, 2.99], [3.23, 9.22, 3.42], [7.83, 10.8, 4.01], [7.83, 8.03, 4.58], [5.52, 9.56, 5.08], [5.52, 6.78, 5.64], [3.22, 8.33, 6.16], [7.82, 9.87, 6.7], [5.52, 11.41, 7.22], [5.52, 8.64, 7.78], [5.53, 5.86, 8.32], [3.23, 7.4, 8.85], [7.83, 8.94, 9.39], [5.53, 10.52, 9.87], [5.55, 7.71, 10.49], [3.2, 9.22, 10.95], [7.85, 10.82, 11.48], [7.81, 8.13, 12.29], [5.54, 9.7, 12.46], [3.35, 8.31, 13.6], [6.03, 8.49, 14.7], [5.95, 11.28, 14.96], [8.44, 9.85, 15.34], [3.67, 8.21, 16.25], [5.93, 6.66, 16.68], [6.0, 9.54, 17.23], [8.26, 7.99, 17.72], [3.68, 6.43, 18.31], [3.68, 9.2, 18.88], [5.98, 7.67, 19.38], [5.99, 10.46, 19.92], [8.28, 8.9, 20.46], [3.68, 7.37, 21.01], [5.98, 5.83, 21.54], [5.99, 8.6, 22.08], [5.99, 11.38, 22.61], [8.28, 9.84, 23.15], [3.69, 8.31, 23.7], [5.99, 6.73, 24.2], [5.97, 9.54, 24.77], [8.32, 8.02, 25.27], [3.69, 6.46, 25.82], [3.7, 9.17, 26.57], [12.43, 10.53, 2.43], [12.42, 7.66, 2.99], [10.15, 9.22, 3.43], [14.75, 10.8, 4.01], [14.74, 8.03, 4.58], [12.44, 9.56, 5.09], [12.43, 6.78, 5.63], [10.14, 8.33, 6.16], [14.74, 9.88, 6.7], [12.45, 11.42, 7.24], [12.44, 8.64, 7.77], [12.44, 5.86, 8.3], [10.14, 7.4, 8.85], [14.75, 8.94, 9.37], [12.45, 10.51, 9.88], [12.46, 7.7, 10.45], [10.12, 9.22, 10.96], [14.76, 10.78, 11.47], [14.75, 8.1, 12.26], [12.46, 9.65, 12.48], [12.4, 6.65, 13.1], [10.29, 8.26, 13.63], [12.97, 8.6, 14.82], [12.88, 11.3, 15.01], [15.4, 9.85, 15.34], [10.6, 8.26, 16.28], [12.91, 6.68, 16.73], [12.92, 9.56, 17.32], [15.2, 7.99, 17.73], [10.59, 6.42, 18.31], [10.59, 9.2, 18.89], [12.91, 7.66, 19.4], [12.9, 10.46, 19.94], [15.2, 8.9, 20.47], [10.6, 7.36, 21.01], [12.9, 5.82, 21.54], [12.91, 8.6, 22.08], [12.91, 11.38, 22.62], [15.2, 9.84, 23.15], [10.61, 8.3, 23.7], [12.91, 6.73, 24.2], [12.89, 9.54, 24.78], [15.24, 8.02, 25.27], [10.61, 6.46, 25.83], [10.62, 9.17, 26.57], [4.9, 6.2, 13.84]]}, "run_times": ["search for forms and paths on the learned potential PET-MAD, 22 runs (107 to 209 atoms): 2 to 1,056 s each on 8 vCPUs (AMD EPYC, Intel Xeon).", "search for forms and paths on the learned potential PET-MAD, 2 runs (207 to 209 atoms): 5,360 to 8,286 s each on 16 vCPUs (AMD EPYC).", "r²SCAN relaxations of forms, paths and saddles in the DFT code, 92 runs (107 to 209 atoms): 57 to 1,653 s each on 8 vCPUs (AMD EPYC, Intel Xeon).", "r²SCAN single point, with a search for lower electronic states, in the DFT code, 27 runs (207 to 209 atoms): 18 to 32 s each on one H200.", "PBEsol stresses of the perfect crystal, for its lattice, in the DFT code (1 atoms): 4 s on 16 vCPUs (AMD EPYC).", "PBEsol single point, with a search for lower electronic states, in the DFT code, 10 runs (207 to 209 atoms): 14 to 25 s each on one H200.", "RPBE stresses of the perfect crystal, for its lattice, in the DFT code (1 atoms): 4 s on 16 vCPUs (AMD EPYC).", "RPBE single point, with a search for lower electronic states, in the DFT code, 10 runs (207 to 209 atoms): 14 to 26 s each on one H200.", "r²SCAN single point, with a search for lower electronic states, in the DFT code (208 atoms): 203 s on 16 vCPUs (AMD EPYC).", "PBEsol single point, with a search for lower electronic states, in the DFT code (208 atoms): 104 s on 16 vCPUs (AMD EPYC).", "RPBE single point, with a search for lower electronic states, in the DFT code (208 atoms): 112 s on 16 vCPUs (AMD EPYC).", "r²SCAN single point, with a search for lower electronic states, in the DFT code, 6 runs (107 to 108 atoms): 83 to 119 s each on 8 vCPUs (AMD EPYC).", "PBEsol single point, with a search for lower electronic states, in the DFT code, 5 runs (107 to 108 atoms): 39 to 53 s each on 8 vCPUs (AMD EPYC).", "RPBE single point, with a search for lower electronic states, in the DFT code, 5 runs (107 to 108 atoms): 44 to 50 s each on 8 vCPUs (AMD EPYC)."]}